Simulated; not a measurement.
{"property": "energy of slip along a plane", "host": "SiC", "host_structure": "zinc-blende", "slip": "slip by 1/6[1 1 -2] on (1 1 1), in the glide set", "condition": "10×10²⁰ free holes per cm³", "series": ["The slip by 1/6[1 1 -2] on (1 1 1), in the glide set in zinc-blende SiC, by free carriers"], "definition": "It's the generalised stacking-fault energy: the excess over the perfect crystal, for each unit of area, as the crystal above a plane slips on that below. Its highest value is the unstable fault energy, and isn't a dislocation's Peierls barrier. On the straight path the atoms and the cell relax only along the normal. No atom relaxes along the vector, and the plane keeps its smallest cell, so a lower route may exist. The carriers have a uniform background of opposite charge in place of dopants, in the neutral crystal's lattice. The smearing weakens their binding, and a deep level can draw only on the carriers of this short cell.", "method": "r²SCAN, with plane waves and PAW, in a leaning periodic cell of 18 atoms with no vacuum, and one slip plane in its 23 Å. The learned potential PET-MAD mapped 77 shifts, up to 0.6 Å to either side of the straight path, in the unstrained neutral crystal. It found no route over 4% lower, and r²SCAN's top fell by under 2% when it was shaken and freed sideways. The plane waves faded out smoothly about a cutoff of 390 eV, with Gaussian smearing of 0.1 eV, and energies are taken to zero width. It was relaxed on 12×12×1 k-points, and its energy is on 26×26×2. The DFT code's search for lower electronic states ran on each final structure, and included magnetic ones. HSE06, PBEsol and LDA repeated the highest points and the end as single points on r²SCAN's structures, at 390, 390 and 390 eV. The structures were scaled by 1.000 for PBEsol and 0.994 for LDA, which brings the pure host to that functional's own volume. HSE06 took the coarser mesh, and its energies add r²SCAN's change from that to the finer one. There is no spin–orbit coupling, and no vibration or temperature. Neighbours are listed out to 2.30 Å, or to 1.22 times the nearest one's distance if that is more.", "known_errors": "The energy of slip hasn't been checked against measurements. Cells half as long again moved six curves' tops by 0.3% on average. A search on a wider grid, with about four times the points, found no lower unbroken path for any of 20 curves drawn at random. The effect of strain or of carriers hasn't been checked against measurements.", "geometry_r2SCAN": {"vector_in_the_printed_cells_ang": [1.54, 0.889, 0.0], "its_length_ang": 1.778, "gap_between_the_atomic_planes_ang": 0.629}, "straight_path": {"highest_energy_mJ_per_m2": {"r2SCAN": 2528, "HSE06": 2509, "PBEsol": 2441, "LDA": 2526}, "agreement": "The methods agree on the sign. They span 87, or 3% of their mean size.", "its_share_of_the_vector": 0.5, "steepest_slope_r2SCAN_GPa": 44.3, "curve_r2SCAN": {"share_of_the_vector": [0.1, 0.2, 0.3, 0.4, 0.5, 0.6, 0.7, 0.8, 0.9, 1.0], "energy_mJ_per_m2": [396, 1151, 1866, 2355, 2528, 2354, 1867, 1156, 402, 6.7], "restoring_stress_GPa": [37.78, 44.08, 34.97, 19.26, -0.03, -19.24, -34.82, -43.91, -37.73, 0.0], "expansion_along_the_normal_ang": [0.02, 0.06, 0.1, 0.12, 0.13, 0.13, 0.1, 0.07, 0.04, 0.02], "shortest_distance_across_the_plane_ang": ["C–Si 1.82", "C–Si 1.79", "C–Si 1.77", "C–Si 1.76", "C–Si 1.75", "C–Si 1.76", "C–Si 1.77", "C–Si 1.79", "C–Si 1.82", "C–Si 1.89"]}, "at_the_highest_point_r2SCAN": {"on_the_coarser_mesh_mJ_per_m2": 2532, "nearest_inequivalent_atoms": [{"element": "C", "height_ang": -2.91, "neighbours_ang": "3 Si at 1.880, 1 Si at 1.900", "bader_charge_e": -2.88}, {"element": "Si", "height_ang": -2.3, "neighbours_ang": "4 C at 1.879", "bader_charge_e": 2.91}, {"element": "C", "height_ang": -0.42, "neighbours_ang": "2 Si at 1.755, 1 Si at 1.878", "bader_charge_e": -2.69}, {"element": "Si", "height_ang": 0.42, "neighbours_ang": "2 C at 1.755, 1 C at 1.846", "bader_charge_e": 2.8}, {"element": "C", "height_ang": 2.27, "neighbours_ang": "1 Si at 1.846, 3 Si at 1.892", "bader_charge_e": -2.9}, {"element": "Si", "height_ang": 2.91, "neighbours_ang": "1 C at 1.863, 3 C at 1.892", "bader_charge_e": 2.9}], "cell_ang": [[3.08, 0.0, 0.0], [1.54, 2.668, 0.0], [0.77, 0.445, 22.769]], "atoms_ang": ["Si 1.540 0.889 0.313", "C 1.540 0.889 2.200", "Si 3.080 1.779 2.821", "C 3.080 1.779 4.715", "Si 4.621 2.668 5.330", "C 4.621 2.668 7.230", "Si 1.540 0.889 7.839", "C 1.540 0.889 9.717", "Si 3.851 2.223 10.558", "C 3.851 2.223 12.404", "Si 0.770 0.445 13.049", "C 0.770 0.445 14.912", "Si 2.310 1.334 15.558", "C 2.310 1.334 17.426", "Si 3.851 2.223 18.066", "C 3.851 2.223 19.940", "Si 0.770 0.445 20.574", "C 0.770 0.445 22.455"]}}, "energy_at_the_straight_path's_end_mJ_per_m2": {"r2SCAN": 6.7, "HSE06": -3.1, "PBEsol": -11.6, "LDA": -9.8}, "perfect_crystal_r2SCAN": {"space_group": "F-43m (216)", "unstrained_cell_to_which_the_indices_refer": {"a_ang": 4.356, "b_ang": 4.356, "c_ang": 4.356, "alpha": 90.0, "beta": 90.0, "gamma": 90.0}, "bulk_modulus_at_fixed_shape_and_sites_GPa": 227, "unstrained_gap_eV": 1.72, "atoms": [{"element": "Si", "neighbours_ang": "4 C at 1.886", "bader_charge_e": 2.89}, {"element": "C", "neighbours_ang": "4 Si at 1.886", "bader_charge_e": -2.87}]}, "run_times": ["r²SCAN relaxation of the perfect crystal, in the DFT code (2 atoms): 8 s on 8 vCPUs (AMD EPYC).", "a search of paths of slip on the learned potential PET-MAD (10 atoms): 20 s on 16 vCPUs (AMD EPYC).", "r²SCAN single points of the perfect crystal, in the DFT code (18 atoms): 58 s on 8 vCPUs (Intel Xeon).", "r²SCAN relaxations and single points along a slip, in the DFT code, 2 runs (18 atoms): 179 to 893 s each on 16 vCPUs (Intel Xeon).", "HSE06 single points on r²SCAN's structures, in the DFT code (18 atoms): 126 s on 16 vCPUs (AMD EPYC).", "PBEsol search for the perfect crystal's volume, in the DFT code (2 atoms): 3 s on 8 vCPUs (AMD EPYC).", "PBEsol single points on r²SCAN's structures, in the DFT code (18 atoms): 87 s on 16 vCPUs (Intel Xeon).", "LDA search for the perfect crystal's volume, in the DFT code (2 atoms): 4 s on 8 vCPUs (AMD EPYC).", "LDA single points on r²SCAN's structures, in the DFT code (18 atoms): 121 s on 16 vCPUs (Intel Xeon)."]}